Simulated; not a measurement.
{"material": "Cmcm Pd₃S(001) on Fdd2 Au₂O₃(110)", "family": "metals on semiconductors and insulators", "design": {"substrate": "Au2O3", "film": "Pd3S", "fit": 1}, "method": "One abrupt interface between two stoichiometric slabs in vacuum, at 0 K, with the film strained to the substrate. Indices are on the axes of each space group's standard setting. Each crystal was relaxed beforehand in r²SCAN+rVV10 in VASP. The learned potential PET-MAD ranked its faces and endings, and with D3 chose the arrangement, and but for magnetic metals and some other magnets set the film's thinning and inner displacements and each slab's far face, which DFT holds as they are. r²SCAN+rVV10 in our DFT code (PAW, 480 eV, dipole correction) relaxed up to 6 Å on each side of the interface, and the same atoms of each slab alone, for up to three pairs of endings. The values are those of the pair with the highest work of separation less the cost of its two cuts, which is the potential's less what the bare slabs gain in DFT. Band edges are those of the unstrained bulk crystals in HSE06, plus any spin–orbit shift from r²SCAN in VASP, lined up by the atoms' potentials in each slab's middle, and followed to the interface along any field there.", "check_against_measurements": {"summary": "The barriers were compared with published measurements on 249 pairs, whatever face was measured and with a pair's two barriers related by its measured gap, and were 0.45 eV off for electrons and 0.53 for holes (root mean square), with the largest misses on wide gaps. Their differences between two substrates under one metal beat predicting none, though for electrons only narrowly without the gaps of over 5 eV, but those between two metals on one substrate didn't: they were 0.44 eV off against 0.38, though 70% of those measured at 0.2 eV or more had the right sign. The works were compared with those of 62 pairs, mostly from liquid drops on ceramics or glass and then raised by 28% (the median by which the solid metals' calculated surface energies exceed their liquids' measured surface tensions), and were 0.76 J/m² too high on average, most of all on nitrides, SiC and diamond, and their differences were worse than predicting none (1.04 against 0.54 J/m²). The dipole is unchecked. Where two metals' barriers were calculated to differ by 0.65 eV or more, the measured difference was typically a third of that, so a ranking of metals is the calculation's, and may not hold in real contacts. The 25 electron barriers that were calculated at 0.6 eV or less, with 1.5 eV or more for holes, were 0.5 eV too low on average. About a fifth of the library was added after this comparison: most of its magnets, ordered alloys and semimetals, every crystal of over 24 atoms, and those with Pr, Nd or a noble gas. Eleven electron barriers with those metals, seven of them Cr's, were then 0.77 eV off, or 0.43 without Cr on BN, which was 2.2 eV too low. Three more were stopped unfinished.", "properties": {"electron barrier": {"bar": "missed, with an error in a change of substrate of 0.63 eV, against a bar of 0.40 and 1.31 for predicting no change", "least_change_taken_as_resolved": "0.65 eV"}, "hole barrier": {"bar": "missed, with an error in a change of substrate of 0.80 eV, against a bar of 0.40 and 1.71 for predicting no change", "least_change_taken_as_resolved": "0.8 eV"}}, "failed": {"a barrier's change between two metals on one substrate": "an error of 0.44 eV, against a bar of 0.40 and 0.38 for predicting no change", "work of separation": "an error in a change of 1.04 J/m², against a bar of 0.45 and 0.54 for predicting no change"}}, "known_limit": "Against measurements of liquid metals on crystals with a gap, this method's works of separation did worse than predicting no change. They are those of ideal, clean faces, and can be many times the measured ones, above all on diamond, SiC and nitrides. Our DFT code often warns that a k-mesh, which is shifted off Γ, lacks the crystal's symmetry. For 107 bulk crystals with that warning, the HSE06 gaps were within 0.1 eV of VASP's. Its effect on the slabs is untested.", "warnings": ["Nothing tests how far the two crystals would react in time, or whether this interface could be grown. Other faces, endings or oxygen contents can give very different values."], "caution": "Some of these results are doubtful; see the notes after them.", "substrate": {"formula": "Au2O3", "space_group": "Fdd2", "lattice_lengths_A": [10.542, 12.862, 3.847], "face": "(110)", "cells_in_the_ending": 1, "outer_planes_before_relaxing": "O, Au at 0.7 Å, AuO₂ at 1.4 Å, AuO₂ at 2.7 Å (the cut goes through a plane of O₂, and leaves it partly filled, with O)", "on_the_relaxed_bare_face": "each element's outermost atom lies at a depth of 0.0 Å for O and 0.8 Å for Au", "hse06_gap_eV": 2.5, "r2scan_rvv10_gap_without_spin_orbit_coupling_eV": 1.28, "spin_orbit_coupling_included": true, "bare_ionisation_energy_eV": 7.63, "bare_electron_affinity_eV": 5.13}, "film": {"formula": "Pd3S", "space_group": "Cmcm", "lattice_lengths_A": [7.367, 5.358, 6.299], "face": "(001)", "cells_in_the_ending": 1, "outer_planes_before_relaxing": "Pd, Pd₂S at 1.6 Å", "on_the_relaxed_bare_face": "each element's outermost atom lies at a depth of 0.0 Å for Pd and 0.6 Å for S", "note": "The lattice lengths are the unstrained crystal's, and the bare levels the strained film's.", "bare_work_function_eV": 4.73}, "fit": "3 cells of Pd₃S(001) on 2 of Au₂O₃(110), with [100] along [001], in 64.0 Å² and 168 atoms; the film is strained by +4.4% and +3.5% in the plane and −8.4% along its normal", "values": {"electron_barrier_eV": 1.38, "hole_barrier_eV": 1.12, "work_of_separation_J_per_m2": 2.26, "shortest_distance_across_A": 1.99, "interface_dipole_eV": -1.77}, "standard_errors": {}, "definitions": {"electron_barrier_eV": "The substrate's conduction edge less the Fermi level.", "hole_barrier_eV": "The Fermi level less the substrate's valence edge.", "work_of_separation_J_per_m2": "The energy to part the interface into two relaxed slabs, with the film still strained.", "shortest_distance_across_A": "The shortest distance between an atom of the substrate and one of the film.", "interface_dipole_eV": "How far joining raises the film's levels against the substrate's, from where a common vacuum level puts them."}, "search": ["the learned potential PET-MAD, with D3's dispersion, relaxed 64 placings of 2 pairs of endings, and has a work of separation of 2.27 J/m² for this one", "Au₂O₃ ends, before relaxing and in one cell of its face, in O, Au at 0.7 Å, AuO₂ at 1.4 Å, AuO₂ at 2.7 Å (the cut goes through a plane of O₂, and leaves it partly filled, with O)", "Pd₃S ends, before relaxing and in one cell of its face, in Pd, Pd₂S at 1.6 Å"], "other_endings": ["in the same DFT with Pd₃S ending in Pd₂S, Pd at 1.6 Å, which ranks 0.55 J/m² behind: electron barrier 1.21 eV, hole barrier 1.29 eV, dipole −0.92 eV and work of separation 1.73 J/m², with a bare work function of 5.42 eV for Pd₃S and S–O nearest across (its joined cell's furthest atom, of Pd, moved 0.60 Å; less sure, for states deep in a bare slab's gap and a rearranged bare slab)"], "bonding": "shortest distance across 1.99 Å (Pd–O, the film's atom first); contacts within 1.17 times their covalent radii and 0.7 Å of both atoms' shortest: Pd–O 14.1 per nm² at 1.99–2.33 Å, S–Au 1.6 per nm² at 2.24 Å, Pd–Au 7.8 per nm² at 2.50–2.95 Å", "structure": {"cell_A": [[-7.694, 0.0, 0.0], [-3.847, -8.315, 0.0], [0.0, 0.0, 50.4]], "symbols": "O Au O Au O O Au O Au O O Au O Au O O Au O Au O O Au O Au O O Au O Au O O Au O Au O O Au O Au O O Au O Au O O Au O Au O O Au O Au O O Au O Au O O Au O Au O O Au O Au O O Au O Au O O Au O Au O O Au O Au O O Au O Au O O Au O Au O O Au O Au O O Au O Au O O Au O Au O O Au O Au O O Au O Au O Pd Pd S Pd Pd Pd S Pd Pd Pd S Pd Pd Pd S Pd Pd Pd S Pd Pd Pd S Pd Pd Pd S Pd Pd Pd S Pd Pd Pd S Pd Pd Pd S Pd Pd Pd S Pd Pd Pd S Pd", "substrate_atoms": 120, "positions_from_the_learned_potential_A": [[-7.53, -4.7, 7.58], [-3.53, -2.95, 8.48], [-4.33, -7.3, 8.73], [-4.94, -5.45, 8.9], [-5.46, -3.3, 8.95], [-7.21, -1.5, 9.97], [-6.83, -7.83, 10.09], [-6.31, -5.93, 10.35], [-5.8, -2.7, 10.91], [-5.54, -8.29, 11.53], [-4.56, -4.08, 11.55], [-5.8, -5.44, 12.26], [-6.26, -2.29, 12.81], [-6.75, -0.36, 13.02], [-7.21, -6.69, 13.08], [-5.29, -4.81, 14.13], [-4.83, -2.83, 14.19], [-4.33, -0.9, 14.42], [-3.87, -6.08, 14.93], [-7.43, -3.26, 15.64], [-6.47, -7.42, 15.64], [-3.87, -0.45, 16.35], [-4.33, -5.63, 16.86], [-4.83, -3.7, 17.1], [-5.29, -1.72, 17.16], [-7.21, -8.15, 18.2], [-6.75, -6.17, 18.26], [-6.25, -4.24, 18.5], [-5.79, -1.11, 19.01], [-5.51, -6.61, 19.72], [-4.55, -2.45, 19.72], [-5.79, -3.79, 20.43], [-6.25, -0.66, 20.94], [-6.75, -7.04, 21.17], [-7.21, -5.06, 21.23], [-5.29, -3.18, 22.28], [-4.83, -1.2, 22.34], [-4.33, -7.58, 22.58], [-3.87, -4.45, 23.08], [-7.43, -1.63, 23.79], [-6.47, -5.79, 23.79], [-3.87, -7.13, 24.51], [-4.33, -4.0, 25.01], [-4.83, -2.07, 25.25], [-5.29, -0.09, 25.31], [-7.22, -6.5, 26.33], [-6.74, -4.52, 26.4], [-6.23, -2.6, 26.66], [-5.83, -7.78, 27.15], [-5.46, -4.94, 27.83], [-4.52, -0.79, 27.89], [-5.77, -2.12, 28.62], [-6.36, -7.28, 29.02], [-6.72, -5.34, 29.29], [-7.17, -3.38, 29.38], [-5.39, -1.48, 30.46], [-4.89, -7.84, 30.54], [-4.02, -6.05, 30.89], [-3.41, -3.48, 31.52], [-6.36, -3.75, 32.13], [-3.68, -4.7, 7.58], [-7.38, -2.95, 8.48], [-8.18, -7.3, 8.73], [-8.79, -5.45, 8.9], [-1.61, -3.3, 8.95], [-3.37, -1.5, 9.97], [-10.68, -7.83, 10.09], [-10.16, -5.93, 10.35], [-1.96, -2.7, 10.91], [-9.38, -8.29, 11.53], [-8.41, -4.08, 11.55], [-9.64, -5.44, 12.26], [-2.41, -2.29, 12.81], [-2.91, -0.36, 13.02], [-3.36, -6.69, 13.08], [-9.14, -4.81, 14.13], [-8.68, -2.83, 14.19], [-0.48, -0.9, 14.42], [-7.72, -6.08, 14.93], [-3.59, -3.26, 15.64], [-10.32, -7.42, 15.64], [-7.72, -0.45, 16.35], [-8.17, -5.63, 16.86], [-8.68, -3.7, 17.1], [-1.44, -1.72, 17.16], [-11.06, -8.15, 18.2], [-2.91, -6.17, 18.26], [-2.4, -4.24, 18.5], [-1.94, -1.11, 19.01], [-9.36, -6.61, 19.72], [-8.39, -2.45, 19.72], [-1.94, -3.79, 20.43], [-2.4, -0.66, 20.94], [-10.6, -7.04, 21.17], [-3.36, -5.06, 21.23], [-9.14, -3.18, 22.28], [-0.98, -1.2, 22.34], [-8.17, -7.58, 22.58], [-7.72, -4.45, 23.08], [-3.59, -1.63, 23.79], [-10.32, -5.79, 23.79], [-7.72, -7.13, 24.51], [-8.17, -4.0, 25.01], [-0.98, -2.07, 25.25], [-1.44, -0.09, 25.31], [-3.36, -6.53, 26.35], [-2.9, -4.55, 26.41], [-2.39, -2.63, 26.67], [-9.63, -7.8, 27.16], [-9.33, -4.99, 27.83], [-0.79, -0.8, 27.95], [-2.03, -2.17, 28.63], [-10.1, -7.36, 29.06], [-2.84, -5.45, 29.31], [-3.36, -3.52, 29.46], [-1.64, -1.5, 30.51], [-8.59, -7.92, 30.52], [-8.02, -5.95, 30.7], [-7.79, -2.65, 31.31], [-9.19, -6.35, 33.19], [-0.72, -1.18, 42.42], [-5.48, -1.19, 42.42], [-6.96, -2.93, 42.82], [-3.09, -1.83, 41.25], [-5.42, -2.6, 39.75], [-8.44, -2.59, 39.75], [-6.92, -0.82, 39.77], [-3.09, -1.8, 38.33], [-0.8, -1.04, 36.86], [-5.4, -1.05, 36.94], [-6.94, -2.78, 36.85], [-3.12, -1.72, 35.3], [-5.33, -2.61, 33.72], [-8.44, -2.48, 33.87], [-6.73, -0.73, 33.79], [-3.17, -0.86, 32.15], [-4.56, -3.96, 42.42], [-9.33, -3.97, 42.42], [-3.11, -5.7, 42.82], [-6.94, -4.61, 41.25], [-9.26, -5.37, 39.75], [-4.6, -5.36, 39.75], [-3.08, -3.59, 39.77], [-6.94, -4.57, 38.33], [-4.58, -3.79, 36.85], [-9.29, -3.74, 37.07], [-3.07, -5.56, 36.85], [-6.9, -4.53, 35.37], [-9.52, -5.12, 34.82], [-4.48, -5.34, 34.11], [-3.06, -3.43, 33.75], [-7.73, -5.11, 32.59], [-8.41, -6.73, 42.42], [-5.48, -6.74, 42.42], [-3.11, -0.16, 42.82], [-10.79, -7.38, 41.25], [-5.42, -8.14, 39.75], [-8.44, -8.13, 39.75], [-6.92, -6.36, 39.77], [-10.78, -7.34, 38.33], [-8.41, -6.6, 36.96], [-5.41, -6.54, 36.86], [-3.04, -0.06, 36.87], [-10.78, -7.51, 35.51], [-5.23, -8.19, 33.89], [-8.34, -8.04, 34.14], [-6.5, -6.37, 34.09], [-10.83, -7.34, 32.27]], "relaxed_positions_A": [[-7.53, -4.7, 7.58], [-3.53, -2.95, 8.48], [-4.33, -7.3, 8.73], [-4.94, -5.45, 8.9], [-5.46, -3.3, 8.95], [-7.21, -1.5, 9.97], [-6.83, -7.83, 10.09], [-6.31, -5.93, 10.35], [-5.8, -2.7, 10.91], [-5.54, -8.29, 11.53], [-4.56, -4.08, 11.55], [-5.8, -5.44, 12.26], [-6.26, -2.29, 12.81], [-6.75, -0.36, 13.02], [-7.21, -6.69, 13.08], [-5.29, -4.81, 14.13], [-4.83, -2.83, 14.19], [-4.33, -0.9, 14.42], [-3.87, -6.08, 14.93], [-7.43, -3.26, 15.64], [-6.47, -7.42, 15.64], [-3.87, -0.45, 16.35], [-4.33, -5.63, 16.86], [-4.83, -3.7, 17.1], [-5.29, -1.72, 17.16], [-7.21, -8.15, 18.2], [-6.75, -6.17, 18.26], [-6.25, -4.24, 18.5], [-5.79, -1.11, 19.01], [-5.51, -6.61, 19.72], [-4.55, -2.45, 19.72], [-5.79, -3.79, 20.43], [-6.25, -0.66, 20.94], [-6.75, -7.04, 21.17], [-7.21, -5.06, 21.23], [-5.29, -3.18, 22.28], [-4.83, -1.2, 22.34], [-4.33, -7.58, 22.58], [-3.87, -4.45, 23.08], [-7.43, -1.63, 23.79], [-6.47, -5.79, 23.79], [-3.87, -7.13, 24.51], [-4.33, -4.0, 25.01], [-4.83, -2.07, 25.25], [-5.29, -0.09, 25.31], [-7.22, -6.5, 26.33], [-6.74, -4.52, 26.4], [-6.22, -2.6, 26.67], [-5.84, -7.78, 27.14], [-5.49, -4.95, 27.84], [-4.55, -0.8, 27.89], [-5.77, -2.14, 28.63], [-6.38, -7.31, 29.01], [-6.73, -5.37, 29.3], [-7.16, -3.4, 29.39], [-5.4, -1.5, 30.46], [-4.87, -7.82, 30.5], [-4.0, -6.04, 30.86], [-3.27, -3.46, 31.56], [-6.39, -3.8, 32.07], [-3.68, -4.7, 7.58], [-7.38, -2.95, 8.48], [-8.18, -7.3, 8.73], [-8.79, -5.45, 8.9], [-1.61, -3.3, 8.95], [-3.37, -1.5, 9.97], [-10.68, -7.83, 10.09], [-10.16, -5.93, 10.35], [-1.96, -2.7, 10.91], [-9.38, -8.29, 11.53], [-8.41, -4.08, 11.55], [-9.64, -5.44, 12.26], [-2.41, -2.29, 12.81], [-2.91, -0.36, 13.02], [-3.36, -6.69, 13.08], [-9.14, -4.81, 14.13], [-8.68, -2.83, 14.19], [-0.48, -0.9, 14.42], [-7.72, -6.08, 14.93], [-3.59, -3.26, 15.64], [-10.32, -7.42, 15.64], [-7.72, -0.45, 16.35], [-8.17, -5.63, 16.86], [-8.68, -3.7, 17.1], [-1.44, -1.72, 17.16], [-11.06, -8.15, 18.2], [-2.91, -6.17, 18.26], [-2.4, -4.24, 18.5], [-1.94, -1.11, 19.01], [-9.36, -6.61, 19.72], [-8.39, -2.45, 19.72], [-1.94, -3.79, 20.43], [-2.4, -0.66, 20.94], [-10.6, -7.04, 21.17], [-3.36, -5.06, 21.23], [-9.14, -3.18, 22.28], [-0.98, -1.2, 22.34], [-8.17, -7.58, 22.58], [-7.72, -4.45, 23.08], [-3.59, -1.63, 23.79], [-10.32, -5.79, 23.79], [-7.72, -7.13, 24.51], [-8.17, -4.0, 25.01], [-0.98, -2.07, 25.25], [-1.44, -0.09, 25.31], [-3.36, -6.53, 26.34], [-2.9, -4.55, 26.4], [-2.39, -2.62, 26.67], [-9.64, -7.8, 27.15], [-9.33, -4.99, 27.81], [-0.8, -0.8, 27.92], [-2.01, -2.17, 28.61], [-10.11, -7.37, 29.05], [-2.83, -5.46, 29.29], [-3.28, -3.52, 29.5], [-1.6, -1.48, 30.48], [-8.61, -7.95, 30.54], [-8.01, -5.98, 30.73], [-7.79, -2.65, 31.3], [-9.22, -6.36, 33.24], [-0.76, -1.23, 42.46], [-5.52, -1.25, 42.47], [-6.99, -2.98, 42.86], [-3.13, -1.88, 41.29], [-5.46, -2.65, 39.8], [-8.48, -2.64, 39.79], [-6.96, -0.87, 39.82], [-3.13, -1.85, 38.37], [-0.83, -1.04, 36.86], [-5.42, -1.03, 36.96], [-6.94, -2.79, 36.92], [-3.15, -1.74, 35.31], [-5.37, -2.62, 33.69], [-8.5, -2.5, 33.84], [-6.76, -0.71, 33.8], [-3.1, -0.81, 32.13], [-4.6, -4.01, 42.46], [-9.37, -4.02, 42.47], [-3.15, -5.75, 42.86], [-6.98, -4.66, 41.29], [-9.3, -5.42, 39.8], [-4.64, -5.41, 39.79], [-3.12, -3.64, 39.82], [-6.98, -4.62, 38.37], [-4.64, -3.78, 36.89], [-9.32, -3.75, 37.04], [-3.13, -5.61, 36.94], [-6.93, -4.49, 35.38], [-9.53, -5.1, 34.81], [-4.48, -5.38, 34.09], [-3.13, -3.45, 33.79], [-7.74, -5.16, 32.61], [-8.45, -6.78, 42.46], [-5.52, -6.79, 42.47], [-3.15, -0.21, 42.86], [-10.83, -7.43, 41.29], [-5.46, -8.19, 39.8], [-8.48, -8.18, 39.79], [-6.96, -6.41, 39.82], [-10.82, -7.39, 38.37], [-8.45, -6.58, 36.96], [-5.46, -6.54, 36.78], [-3.09, -0.1, 36.91], [-10.76, -7.49, 35.53], [-5.21, -8.18, 33.95], [-8.33, -8.07, 34.11], [-6.52, -6.38, 34.21], [-10.83, -7.33, 32.24]], "largest_force_eV_per_A": 0.063}, "notes_on_the_results": {"warnings": ["Alone, the slab of Au₂O₃ has states deep in its gap, as a face that isn't fully reconstructed does. Its bare levels, the dipole and the work may therefore be far from a real surface's, and so may the line-up where the crystals hardly bond.", "The joined cell has rearranged, moving an atom of O in Au₂O₃ by 2.8 Å, and another search could end elsewhere.", "The crystals have begun to react or mix, and the values include that. These atoms have lost at least half of their shortest bonds to their own crystal, and are bonded to the other: 1 Au of Au₂O₃ (from O to S), 1 O of Au₂O₃ (from Au to Pd) and 1 Pd of Pd₃S (from S to O).", "Alone, the slab of Au₂O₃ has rearranged, moving an atom of O by 3.2 Å. Its bare levels are that slab's, and the work is measured against it.", "Alone, the slab of Pd₃S has rearranged, moving an atom of Pd by 1.3 Å. Its bare levels are that slab's, and the work is measured against it."]}, "run_times": ["structure search with the learned potential PET-MAD and D3 (168 atoms): 1,179 s on 16 vCPUs (AMD EPYC).", "r²SCAN+rVV10 potentials and edges of a bulk crystal in our DFT code (10 atoms): 10 s on 16 vCPUs (AMD EPYC).", "HSE06 band edges of a bulk crystal in our DFT code (10 atoms): 13 s on 16 vCPUs (AMD EPYC).", "r²SCAN+rVV10 relaxation of a slab in our DFT code, 5 runs (48 to 168 atoms): 51 to 1,058 s each on 16 vCPUs (AMD EPYC, Intel Xeon).", "r²SCAN+rVV10 single point of a slab in our DFT code, 2 runs (168 atoms): 241 to 333 s each on 60 vCPUs (Intel Xeon).", "r²SCAN+rVV10 single point of a slab in our DFT code, 3 runs (48 to 120 atoms): 64 to 273 s each on 16 vCPUs (Intel Xeon)."]}